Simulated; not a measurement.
{"material": "C2/m Zn₂V₂O₇(110) on P-3m1 BaMg₂Sb₂(0001)", "family": "junctions of semiconductors and insulators", "design": {"substrate": "BaMg2Sb2", "film": "Zn2V2O7", "fit": 1}, "method": "One abrupt interface between two stoichiometric slabs in vacuum, at 0 K, with the film strained to the substrate. Indices are on the axes of each space group's standard setting. Each crystal was relaxed beforehand in r²SCAN+rVV10 in VASP. The learned potential PET-MAD ranked its faces and endings, and with D3 chose the arrangement, and but for magnetic metals and some other magnets set the film's thinning and inner displacements and each slab's far face, which DFT holds as they are. r²SCAN+rVV10 in our DFT code (PAW, 480 eV, dipole correction) relaxed up to 6 Å on each side of the interface, and the same atoms of each slab alone, for up to three pairs of endings. The values are those of the pair with the highest work of separation less the cost of its two cuts, which is the potential's less what the bare slabs gain in DFT. Band edges are those of the unstrained bulk crystals in HSE06, plus any spin–orbit shift from r²SCAN in VASP, lined up by the atoms' potentials in each slab's middle, and followed to the interface along any field there.", "check_against_measurements": {"summary": "The valence offsets were compared with published measurements on 103 pairs, whatever face was measured, and the conduction offsets on 40, many of them derived from measured gaps. They were 0.91 and 0.93 eV off (root mean square). Half of the valence offsets were within 0.38 eV, but 19 missed by over 1 eV, and the worst by 3.9 eV. Sorted afterwards, those with a face that is said to be made neutral by a partly filled plane, or with a warning of a field, did no better than predicting no change, and those with a gap of over 6 eV were about 1.2 eV off. The work and the dipole are unchecked. About a fifth of the library was added after this comparison: most of its magnets, ordered alloys and semimetals, every crystal of over 24 atoms, and those with Pr, Nd or a noble gas.", "properties": {"valence offset": {"bar": "missed, with a mean error in a change of 0.92 eV, against a bar of 0.35 and 1.76 for predicting no change", "least_change_taken_as_resolved": "0.95 eV"}, "conduction offset": {"bar": "missed, with a mean error in a change of 0.70 eV, against a bar of 0.35 and 1.42 for predicting no change", "least_change_taken_as_resolved": "0.95 eV"}}}, "warnings": ["Nothing tests how far the two crystals would react in time, or whether this interface could be grown. Other faces, endings or oxygen contents can give very different values."], "caution": "Some of these results are doubtful; see the notes after them.", "substrate": {"formula": "BaMg2Sb2", "space_group": "P-3m1", "lattice_lengths_A": [4.776, 4.776, 8.149], "face": "(0001)", "cells_in_the_ending": 1, "outer_planes_before_relaxing": "Mg, Sb at 0.9 Å", "on_the_relaxed_bare_face": "each element's outermost atom lies at a depth of 0.0 Å for Mg, 0.5 Å for Sb and 2.8 Å for Ba", "hse06_gap_eV": 1.17, "r2scan_rvv10_gap_without_spin_orbit_coupling_eV": 1.16, "spin_orbit_coupling_included": true, "bare_ionisation_energy_eV": 4.18, "bare_electron_affinity_eV": 3.01}, "film": {"formula": "Zn2V2O7", "space_group": "C2/m", "lattice_lengths_A": [6.448, 8.465, 4.968], "face": "(110)", "cells_in_the_ending": 1, "outer_planes_before_relaxing": "O₂, Zn at 0.6 Å, V at 0.9 Å, O₂ at 2.0 Å", "on_the_relaxed_bare_face": "each element's outermost atom lies at a depth of 0.0 Å for O, 0.3 Å for Zn and 0.7 Å for V", "note": "The lattice lengths are the unstrained crystal's, and the bare levels the strained film's.", "hse06_gap_eV": 3.45, "r2scan_rvv10_gap_without_spin_orbit_coupling_eV": 2.27, "spin_orbit_coupling_included": true, "bare_ionisation_energy_eV": 8.75, "bare_electron_affinity_eV": 5.3}, "fit": "4 cells of Zn₂V₂O₇(110) on 5 of BaMg₂Sb₂(0001), with [001] along [11-20], in 98.8 Å² and 251 atoms; the film is strained by −1.0% and −4.6% in the plane and +3.5% along its normal", "values": {"valence_offset_eV": -3.27, "conduction_offset_eV": -0.99, "work_of_separation_J_per_m2": 0.92, "shortest_distance_across_A": 2.0, "interface_dipole_eV": 1.3, "alignment": "staggered (type II), with the lower conduction edge in Zn₂V₂O₇ and the higher valence edge in BaMg₂Sb₂"}, "standard_errors": {"valence_offset_eV": 0.2, "conduction_offset_eV": 0.2, "interface_dipole_eV": 0.2}, "definitions": {"valence_offset_eV": "The film's valence edge less the substrate's.", "conduction_offset_eV": "The film's conduction edge less the substrate's.", "work_of_separation_J_per_m2": "The energy to part the interface into two relaxed slabs, with the film still strained.", "shortest_distance_across_A": "The shortest distance between an atom of the substrate and one of the film.", "interface_dipole_eV": "How far joining raises the film's levels against the substrate's, from where a common vacuum level puts them.", "standard_errors": "Rough allowances for tied endings, a field in a slab, charge in r²SCAN's bands or a semimetal's gap on the k-mesh. They aren't statistical, and leave out the method's own error."}, "search": ["the learned potential PET-MAD, with D3's dispersion, relaxed 32 placings, and has a work of separation of 1.02 J/m² for this one", "BaMg₂Sb₂ ends, before relaxing and in one cell of its face, in Mg, Sb at 0.9 Å", "Zn₂V₂O₇ ends, before relaxing and in one cell of its face, in O₂, Zn at 0.6 Å, V at 0.9 Å, O₂ at 2.0 Å"], "other_endings": [], "bonding": "shortest distance across 2.00 Å (O–Mg, the film's atom first); contacts within 1.17 times their covalent radii and 0.7 Å of both atoms' shortest: O–Mg 7.1 per nm² at 2.00–2.29 Å, Zn–Sb 1.0 per nm² at 2.48 Å", "structure": {"cell_A": [[4.776, 0.0, 0.0], [-2.388, 20.68, 0.0], [0.0, 0.0, 57.6]], "symbols": "Mg Sb Ba Sb Mg Mg Sb Ba Sb Mg Mg Sb Ba Sb Mg Mg Sb Ba Sb Mg Mg Sb Ba Sb Mg Mg Sb Ba Sb Mg Mg Sb Ba Sb Mg Mg Sb Ba Sb Mg Mg Sb Ba Sb Mg Mg Sb Ba Sb Mg Mg Sb Ba Sb Mg Mg Sb Ba Sb Mg Mg Sb Ba Sb Mg Mg Sb Ba Sb Mg Mg Sb Ba Sb Mg O O Zn V O O O V Zn O O O O Zn V O O O V Zn O O O O Zn V O O O V Zn O O O O Zn V O O O V Zn O O O O Zn V O O O V Zn O O O O Zn V O O O V Zn O O O O Zn V O O O V Zn O O O O Zn V O O O V Zn O O O O Zn V O O O V Zn O O O O Zn V O O O V Zn O O O O Zn V O O O V Zn O O O O Zn V O O O V Zn O O O O Zn V O O O V Zn O O O O Zn V O O O V Zn O O O O Zn V O O O V Zn O O O O Zn V O O O V Zn O O", "substrate_atoms": 75, "positions_from_the_learned_potential_A": [[2.38, 1.38, 6.63], [-0.0, 2.76, 7.17], [0.0, 0.0, 9.47], [2.39, 1.38, 11.65], [0.0, 2.76, 12.53], [2.39, 1.38, 14.55], [0.0, 2.76, 15.43], [0.0, 0.0, 17.62], [2.39, 1.38, 19.8], [0.0, 2.76, 20.68], [2.39, 1.38, 22.7], [0.0, 2.76, 23.58], [0.03, 0.06, 25.8], [2.46, 1.4, 27.89], [0.1, 2.5, 28.93], [-0.0, 5.52, 6.63], [2.39, 6.89, 7.17], [2.39, 4.14, 9.47], [0.0, 5.51, 11.65], [2.39, 6.89, 12.53], [0.0, 5.51, 14.55], [2.39, 6.89, 15.43], [2.39, 4.14, 17.62], [0.0, 5.51, 19.8], [2.39, 6.89, 20.68], [0.0, 5.51, 22.7], [2.39, 6.89, 23.58], [2.27, 4.15, 25.91], [-0.21, 5.38, 28.1], [2.12, 6.79, 28.89], [2.38, 9.65, 6.63], [-0.0, 11.03, 7.17], [0.0, 8.28, 9.47], [2.39, 9.65, 11.65], [0.0, 11.03, 12.53], [2.39, 9.65, 14.55], [0.0, 11.03, 15.43], [0.0, 8.27, 17.62], [2.39, 9.65, 19.8], [0.0, 11.03, 20.68], [2.39, 9.65, 22.7], [0.0, 11.03, 23.58], [-0.07, 8.15, 25.86], [2.29, 9.47, 27.82], [-0.08, 10.0, 29.47], [-0.0, 13.79, 6.63], [2.39, 15.17, 7.17], [2.39, 12.41, 9.47], [0.0, 13.79, 11.65], [2.39, 15.17, 12.53], [0.0, 13.79, 14.55], [2.39, 15.17, 15.43], [2.39, 12.41, 17.62], [0.0, 13.79, 19.8], [2.39, 15.17, 20.68], [0.0, 13.79, 22.7], [2.39, 15.17, 23.58], [2.49, 12.3, 25.88], [0.19, 13.91, 27.78], [2.47, 15.45, 28.73], [2.38, 17.92, 6.63], [-0.0, 19.3, 7.17], [0.0, 16.55, 9.47], [2.39, 17.92, 11.65], [0.0, 19.3, 12.53], [2.39, 17.92, 14.55], [0.0, 19.3, 15.43], [0.0, 16.54, 17.62], [2.39, 17.92, 19.8], [0.0, 19.3, 20.68], [2.39, 17.92, 22.7], [0.0, 19.3, 23.58], [0.02, 16.67, 25.82], [2.42, 18.09, 27.88], [0.01, 19.42, 28.81], [0.19, 17.74, 50.97], [-1.72, 20.03, 50.81], [1.51, 16.47, 50.25], [-0.89, 18.72, 50.1], [-1.98, 17.69, 49.28], [0.03, 19.39, 48.77], [0.98, 16.29, 48.32], [0.1, 15.13, 47.47], [2.35, 17.39, 47.21], [1.61, 19.13, 46.65], [-1.25, 15.82, 46.63], [1.17, 16.39, 45.72], [-1.08, 18.24, 45.59], [-1.81, 20.01, 45.13], [-0.14, 17.05, 44.82], [-1.01, 15.92, 43.9], [0.66, 17.92, 43.55], [2.33, 19.92, 43.2], [1.46, 18.79, 42.28], [-1.64, 15.83, 41.98], [2.4, 17.6, 41.51], [0.16, 19.47, 41.36], [-2.22, 20.03, 40.54], [-0.28, 16.72, 40.38], [-1.02, 18.49, 39.92], [0.66, 15.53, 39.62], [0.38, 19.58, 38.69], [1.46, 16.4, 38.34], [-1.65, 18.4, 38.0], [2.26, 17.28, 37.07], [-0.25, 19.49, 36.77], [-1.56, 16.14, 36.25], [1.0, 18.01, 36.13], [-1.38, 18.65, 35.1], [0.4, 15.14, 35.08], [-0.3, 16.94, 34.74], [2.0, 19.21, 34.29], [0.99, 18.04, 33.55], [1.85, 14.71, 32.9], [-1.17, 16.84, 32.67], [2.5, 15.85, 31.81], [0.11, 18.04, 31.8], [-0.37, 19.65, 30.82], [1.34, 16.77, 31.01], [-0.41, 12.57, 50.97], [2.46, 14.86, 50.81], [0.92, 11.3, 50.25], [-1.49, 13.55, 50.1], [2.2, 12.52, 49.28], [-0.56, 14.22, 48.77], [0.39, 11.12, 48.32], [-0.5, 9.96, 47.47], [1.75, 12.22, 47.21], [1.01, 13.96, 46.65], [2.93, 10.65, 46.63], [0.57, 11.22, 45.72], [3.1, 13.07, 45.59], [2.37, 14.84, 45.13], [-0.74, 11.88, 44.82], [3.17, 10.75, 43.9], [0.07, 12.75, 43.55], [1.74, 14.75, 43.2], [0.87, 13.62, 42.28], [2.54, 10.66, 41.98], [1.81, 12.43, 41.51], [-0.44, 14.3, 41.36], [1.96, 14.86, 40.54], [-0.88, 11.55, 40.38], [3.16, 13.32, 39.92], [0.06, 10.36, 39.62], [-0.21, 14.41, 38.69], [0.86, 11.23, 38.34], [2.53, 13.23, 38.0], [1.66, 12.11, 37.07], [-0.85, 14.32, 36.77], [2.68, 10.93, 36.3], [0.33, 12.79, 36.2], [2.65, 13.32, 35.17], [0.22, 10.14, 35.03], [-0.96, 11.72, 34.75], [1.22, 13.85, 34.34], [0.28, 12.7, 33.56], [2.63, 10.52, 33.34], [-1.14, 11.59, 30.79], [2.77, 10.33, 31.54], [-0.71, 13.24, 30.0], [-1.57, 14.92, 30.54], [1.26, 10.33, 30.93], [3.77, 7.4, 50.97], [1.87, 9.69, 50.81], [0.32, 6.13, 50.25], [2.69, 8.38, 50.1], [1.6, 7.35, 49.28], [3.62, 9.05, 48.77], [-0.21, 5.95, 48.32], [3.68, 4.79, 47.47], [1.16, 7.05, 47.21], [0.42, 8.79, 46.65], [2.33, 5.48, 46.63], [-0.03, 6.04, 45.72], [2.5, 7.9, 45.59], [1.77, 9.67, 45.13], [3.44, 6.71, 44.82], [2.57, 5.58, 43.9], [-0.53, 7.58, 43.55], [1.14, 9.58, 43.2], [0.27, 8.45, 42.28], [1.94, 5.49, 41.98], [1.21, 7.26, 41.51], [-1.03, 9.13, 41.36], [1.36, 9.69, 40.54], [3.3, 6.38, 40.38], [2.57, 8.15, 39.92], [-0.54, 5.19, 39.62], [-0.81, 9.24, 38.69], [0.26, 6.06, 38.34], [1.93, 8.06, 38.0], [1.07, 6.94, 37.07], [3.33, 9.15, 36.77], [2.07, 5.8, 36.25], [-0.19, 7.63, 36.14], [2.36, 8.33, 35.2], [-0.54, 4.89, 35.24], [3.38, 6.64, 34.88], [1.45, 9.39, 34.2], [0.83, 8.38, 33.05], [1.08, 4.8, 33.06], [3.42, 6.38, 32.85], [2.25, 5.44, 31.97], [-0.12, 7.44, 31.7], [3.62, 8.91, 30.97], [1.45, 6.52, 30.87], [3.17, 2.23, 50.97], [1.27, 4.52, 50.81], [4.5, 0.96, 50.25], [2.09, 3.21, 50.1], [1.0, 2.18, 49.28], [3.02, 3.88, 48.77], [3.97, 0.78, 48.32], [0.69, 20.3, 47.47], [0.56, 1.88, 47.21], [-0.18, 3.62, 46.65], [1.74, 0.31, 46.63], [4.15, 0.88, 45.72], [1.91, 2.73, 45.59], [1.17, 4.5, 45.13], [2.85, 1.54, 44.82], [1.98, 0.41, 43.9], [3.65, 2.41, 43.55], [0.54, 4.41, 43.2], [-0.33, 3.28, 42.28], [1.34, 0.32, 41.98], [0.61, 2.09, 41.51], [3.14, 3.96, 41.36], [0.76, 4.52, 40.54], [2.7, 1.21, 40.38], [1.97, 2.98, 39.92], [3.64, 0.02, 39.62], [3.37, 4.07, 38.69], [4.44, 0.89, 38.34], [1.34, 2.89, 38.0], [0.47, 1.77, 37.07], [2.74, 3.98, 36.77], [1.47, 0.64, 36.25], [3.98, 2.48, 36.16], [1.69, 3.12, 35.16], [1.2, 20.44, 35.09], [2.79, 1.49, 34.76], [0.34, 3.79, 34.35], [4.19, 2.6, 33.55], [-2.21, 20.07, 32.79], [2.21, 1.16, 32.6], [1.12, 0.26, 31.65], [3.5, 2.37, 31.75], [2.98, 4.13, 31.19], [0.13, 1.42, 30.77]], "relaxed_positions_A": [[2.38, 1.38, 6.63], [-0.0, 2.76, 7.17], [0.0, 0.0, 9.47], [2.39, 1.38, 11.65], [0.0, 2.76, 12.53], [2.39, 1.38, 14.55], [0.0, 2.76, 15.43], [0.0, 0.0, 17.62], [2.39, 1.38, 19.8], [0.0, 2.76, 20.68], [2.39, 1.38, 22.7], [0.0, 2.76, 23.58], [0.04, 0.07, 25.77], [2.51, 1.44, 27.98], [0.15, 2.51, 29.01], [-0.0, 5.52, 6.63], [2.39, 6.89, 7.17], [2.39, 4.14, 9.47], [0.0, 5.51, 11.65], [2.39, 6.89, 12.53], [0.0, 5.51, 14.55], [2.39, 6.89, 15.43], [2.39, 4.14, 17.62], [0.0, 5.51, 19.8], [2.39, 6.89, 20.68], [0.0, 5.51, 22.7], [2.39, 6.89, 23.58], [2.27, 4.16, 25.84], [-0.24, 5.38, 28.13], [2.11, 6.77, 28.95], [2.38, 9.65, 6.63], [-0.0, 11.03, 7.17], [0.0, 8.28, 9.47], [2.39, 9.65, 11.65], [0.0, 11.03, 12.53], [2.39, 9.65, 14.55], [0.0, 11.03, 15.43], [0.0, 8.27, 17.62], [2.39, 9.65, 19.8], [0.0, 11.03, 20.68], [2.39, 9.65, 22.7], [0.0, 11.03, 23.58], [-0.06, 8.17, 25.8], [2.28, 9.47, 27.86], [-0.09, 10.05, 29.49], [-0.0, 13.79, 6.63], [2.39, 15.17, 7.17], [2.39, 12.41, 9.47], [0.0, 13.79, 11.65], [2.39, 15.17, 12.53], [0.0, 13.79, 14.55], [2.39, 15.17, 15.43], [2.39, 12.41, 17.62], [0.0, 13.79, 19.8], [2.39, 15.17, 20.68], [0.0, 13.79, 22.7], [2.39, 15.17, 23.58], [2.49, 12.31, 25.82], [0.22, 13.91, 27.82], [2.48, 15.46, 28.78], [2.38, 17.92, 6.63], [-0.0, 19.3, 7.17], [0.0, 16.55, 9.47], [2.39, 17.92, 11.65], [0.0, 19.3, 12.53], [2.39, 17.92, 14.55], [0.0, 19.3, 15.43], [0.0, 16.54, 17.62], [2.39, 17.92, 19.8], [0.0, 19.3, 20.68], [2.39, 17.92, 22.7], [0.0, 19.3, 23.58], [0.02, 16.66, 25.77], [2.42, 18.12, 27.93], [0.01, 19.42, 28.87], [0.19, 17.75, 50.94], [-1.71, 20.04, 50.78], [1.52, 16.48, 50.22], [-0.89, 18.73, 50.07], [-1.97, 17.7, 49.26], [0.04, 19.4, 48.74], [0.99, 16.3, 48.3], [0.1, 15.14, 47.44], [2.36, 17.4, 47.18], [1.62, 19.14, 46.62], [-1.24, 15.83, 46.6], [1.18, 16.39, 45.69], [-1.07, 18.25, 45.56], [-1.8, 20.02, 45.1], [-0.13, 17.06, 44.8], [-1.0, 15.93, 43.88], [0.67, 17.93, 43.52], [2.34, 19.93, 43.18], [1.47, 18.8, 42.25], [-1.63, 15.84, 41.95], [2.41, 17.61, 41.49], [0.17, 19.48, 41.33], [-2.21, 20.03, 40.51], [-0.27, 16.73, 40.35], [-1.01, 18.5, 39.89], [0.66, 15.54, 39.59], [0.39, 19.59, 38.67], [1.47, 16.41, 38.32], [-1.64, 18.41, 37.97], [2.27, 17.29, 37.05], [-0.24, 19.5, 36.74], [-1.58, 16.11, 36.24], [0.95, 17.96, 36.17], [-1.41, 18.61, 35.15], [0.39, 15.13, 35.07], [-0.3, 16.94, 34.72], [2.02, 19.23, 34.27], [1.0, 18.03, 33.56], [1.88, 14.68, 32.92], [-1.15, 16.85, 32.69], [2.52, 15.85, 31.83], [0.15, 18.04, 31.8], [-0.33, 19.65, 30.85], [1.35, 16.73, 31.03], [-0.4, 12.58, 50.94], [2.47, 14.87, 50.78], [0.92, 11.31, 50.22], [-1.48, 13.56, 50.07], [2.2, 12.53, 49.26], [-0.55, 14.23, 48.74], [0.39, 11.13, 48.3], [-0.49, 9.97, 47.44], [1.76, 12.23, 47.18], [1.02, 13.97, 46.62], [2.94, 10.66, 46.6], [0.58, 11.22, 45.69], [3.11, 13.08, 45.56], [2.38, 14.85, 45.1], [-0.73, 11.89, 44.8], [3.18, 10.76, 43.88], [0.07, 12.76, 43.52], [1.74, 14.76, 43.18], [0.88, 13.63, 42.25], [2.54, 10.67, 41.95], [1.81, 12.44, 41.49], [-0.43, 14.31, 41.33], [1.97, 14.86, 40.51], [-0.87, 11.56, 40.35], [3.17, 13.33, 39.89], [0.07, 10.37, 39.59], [-0.21, 14.42, 38.67], [0.87, 11.24, 38.32], [2.54, 13.24, 37.97], [1.67, 12.12, 37.05], [-0.84, 14.33, 36.74], [2.67, 10.91, 36.29], [0.32, 12.79, 36.21], [2.62, 13.28, 35.21], [0.2, 10.13, 35.08], [-0.97, 11.71, 34.75], [1.22, 13.84, 34.33], [0.28, 12.68, 33.58], [2.62, 10.51, 33.38], [-1.12, 11.59, 30.84], [2.77, 10.33, 31.58], [-0.68, 13.23, 30.03], [-1.53, 14.94, 30.56], [1.28, 10.33, 30.92], [3.78, 7.41, 50.94], [1.87, 9.7, 50.78], [0.33, 6.14, 50.22], [2.7, 8.39, 50.07], [1.61, 7.36, 49.26], [3.62, 9.06, 48.74], [-0.2, 5.96, 48.3], [3.69, 4.8, 47.44], [1.16, 7.06, 47.18], [0.43, 8.8, 46.62], [2.34, 5.49, 46.6], [-0.02, 6.05, 45.69], [2.51, 7.91, 45.56], [1.78, 9.68, 45.1], [3.45, 6.72, 44.8], [2.58, 5.59, 43.88], [-0.52, 7.59, 43.52], [1.15, 9.59, 43.18], [0.28, 8.46, 42.25], [1.95, 5.5, 41.95], [1.22, 7.27, 41.49], [-1.03, 9.14, 41.33], [1.37, 9.69, 40.51], [3.31, 6.39, 40.35], [2.57, 8.16, 39.89], [-0.53, 5.2, 39.59], [-0.8, 9.25, 38.67], [0.27, 6.07, 38.32], [1.94, 8.07, 37.97], [1.07, 6.95, 37.05], [3.34, 9.16, 36.74], [2.05, 5.79, 36.24], [-0.2, 7.63, 36.14], [2.32, 8.29, 35.22], [-0.57, 4.88, 35.31], [3.39, 6.63, 34.86], [1.43, 9.38, 34.23], [0.81, 8.41, 33.06], [1.11, 4.85, 33.15], [3.45, 6.4, 32.87], [2.26, 5.44, 32.0], [-0.11, 7.45, 31.67], [3.63, 8.93, 30.99], [1.46, 6.52, 30.89], [3.18, 2.24, 50.94], [1.28, 4.53, 50.78], [4.51, 0.97, 50.22], [2.1, 3.22, 50.07], [1.01, 2.19, 49.26], [3.03, 3.89, 48.74], [3.98, 0.79, 48.3], [0.7, 20.31, 47.44], [0.57, 1.89, 47.18], [-0.17, 3.63, 46.62], [1.74, 0.32, 46.6], [4.16, 0.88, 45.69], [1.92, 2.74, 45.56], [1.18, 4.51, 45.1], [2.85, 1.55, 44.8], [1.98, 0.42, 43.88], [3.66, 2.42, 43.52], [0.55, 4.42, 43.18], [-0.32, 3.29, 42.25], [1.35, 0.33, 41.95], [0.62, 2.1, 41.49], [3.15, 3.97, 41.33], [0.77, 4.52, 40.51], [2.71, 1.22, 40.35], [1.98, 2.99, 39.89], [3.65, 0.03, 39.59], [3.38, 4.08, 38.67], [4.45, 0.9, 38.32], [1.34, 2.9, 37.97], [0.48, 1.78, 37.05], [2.74, 3.99, 36.74], [1.45, 0.61, 36.26], [3.96, 2.45, 36.15], [1.64, 3.06, 35.22], [1.17, 20.41, 35.11], [2.79, 1.48, 34.71], [0.34, 3.81, 34.38], [4.19, 2.65, 33.55], [-2.2, 20.09, 32.81], [2.24, 1.17, 32.66], [1.16, 0.28, 31.67], [3.51, 2.36, 31.74], [2.96, 4.14, 31.22], [0.18, 1.45, 30.8]], "largest_force_eV_per_A": 0.039}, "notes_on_the_results": {"warnings": ["In r²SCAN's narrower gaps the two crystals' bands overlap, so charge that passes between them may make the offsets too small.", "The joined cell has rearranged, moving an atom of O in Zn₂V₂O₇ by 2.0 Å, and another search could end elsewhere.", "The crystals have begun to react or mix, and the values include that. These atoms have lost at least half of their shortest bonds to their own crystal, and are bonded to the other: 1 Zn of Zn₂V₂O₇ (from O to Sb).", "Alone, the slab of Zn₂V₂O₇ has rearranged, moving an atom of O by 1.8 Å, much as in the joined cell. Its bare levels are that slab's, and the work is measured against it."]}, "run_times": ["structure search with the learned potential PET-MAD and D3 (251 atoms): 533 s on 16 vCPUs (Intel Xeon).", "r²SCAN+rVV10 potentials and edges of a bulk crystal in our DFT code, 2 runs (5 to 11 atoms): 6 s each on 16 vCPUs (AMD EPYC).", "HSE06 band edges of a bulk crystal in our DFT code, 2 runs (5 to 11 atoms): 8 s each on 16 vCPUs (AMD EPYC).", "r²SCAN+rVV10 relaxation of a slab in our DFT code, 3 runs (75 to 251 atoms): 141 to 2,180 s each on 16 vCPUs (Intel Xeon).", "r²SCAN+rVV10 single point of a slab in our DFT code (251 atoms): 409 s on 60 vCPUs (Intel Xeon).", "r²SCAN+rVV10 single point of a slab in our DFT code, 2 runs (75 to 176 atoms): 356 to 606 s each on 16 vCPUs (Intel Xeon)."]}